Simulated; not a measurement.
{"formula": "Zn3Si4O10(OH)2", "space_group": "P-1", "property": "effective masses", "method": {"name": "r²SCAN+rVV10 without spin–orbit coupling or phonons, as the bare bands' conductivity masses, averaged over each edge's carriers at 300 K", "program": "The DFT code and BoltzTraP2 26.3.1", "known_error": "We have no test on bands as narrow as its holes', whose masses depend strongly on the functional, and whose real carriers often hop as small polarons, while in our tests the electrons' masses of 12 semiconductors were 8% off HSE06's."}, "notes": ["A carrier's mass is the harmonic mean over directions.", "The distance to the next band is the least at one k-point, among the states within 0.1 eV of the edge.", "Values are capped at 50 mₑ. A heavier mass is only rough, and the interpolation's noise can make it far too light.", "Coordinates of k are in the reciprocal axes of the conventional cell.", "The remaining notes are on the crystal's structure and ground state.", "The gap in r²SCAN+rVV10 is typically 20 to 30% too narrow, by our tests."], "values": {"electron_mass_mₑ": 0.46, "electron_masses_by_direction_mₑ": {"at 9° from a": 0.42, "at 12° from the normal to the ac plane": 0.43, "normal to the ab plane": 0.53}, "electron_mass_within_layers_mₑ": 0.43, "electron_density_of_states_mass_mₑ": 0.45, "effective_density_of_conduction_states_at_300_K_per_cm3": 7.6e+18, "conduction_bottom_at": "Γ", "distance_to_the_next_conduction_band_eV": 1.87, "hole_mass_mₑ": 5.0, "hole_masses_by_direction_mₑ": {"at 5° from a": 2.6, "at 10° from the normal to the ac plane": 4.7, "normal to the ab plane": "over 50"}, "hole_mass_within_layers_mₑ": 3.4, "hole_density_of_states_mass_mₑ": 12, "effective_density_of_valence_states_at_300_K_per_cm3": 1e+21, "valence_top_at": "zone-boundary point k = (0, 0, 0.5)", "distance_to_the_next_valence_band_eV": 0.0}, "structure": {"cell": {"a": 5.294, "b": 5.295, "c": 9.39, "alpha": 79.89, "beta": 84.07, "gamma": 60.17}, "sites": [["Zn", "1a", 0, 0, 0], ["Zn", "2i", 0.333, 0.3341, -0.0002], ["H", "2i", 0.3394, 0.0644, 0.7805], ["Si", "2i", 0.0117, 0.753, 0.7035], ["Si", "2i", 0.3216, 0.5799, 0.2965], ["O", "2i", 0.0048, 0.701, 0.8792], ["O", "2i", 0.1266, 0.8967, 0.3538], ["O", "2i", 0.1782, 0.3706, 0.356], ["O", "2i", 0.3281, 0.6306, 0.1208], ["O", "2i", 0.3375, 0.0334, 0.8847], ["O", "2i", 0.3472, 0.5773, 0.6459]], "relaxed_in": "r²SCAN+rVV10", "starting_structure": "a guess, made by putting other elements into another crystal's structure, and relaxing or resizing it with learned potentials"}, "ground_state": {"method": "r²SCAN+rVV10", "program": "dft", "energy_above_hull_meV_per_atom": 0, "magnetic_order": "none"}, "notes_on_the_results": {"notes": ["The valence band comes within 0.02 eV of its top at Γ too.", "Holes, whose edge lies at the zone-boundary point k = (0, 0, 0.5): 2.62 mₑ at 5° from a, 4.69 at 10° from the normal to the ac plane and 120 normal to the ab plane, with a harmonic mean of 4.97. Within the layers the mass runs from 2.62 mₑ at 5° from a to 4.69 at 10° from the normal to the ac plane, with a harmonic mean of 3.36. Their band comes within 0.02 eV of that edge at Γ, where the gap counts as direct. Their density-of-states mass, with all bands and valleys, is 11.7 mₑ. At the edge's own wavevector, the next band lies 0.01 eV lower. Among the states within 0.1 eV of the edge, that vertical distance falls to zero."]}, "run_times": {"this_property": ["r²SCAN+rVV10 single point with band energies, 5 runs (21 atoms, 60 k-points): from 14 s (bands at 127 k-points) to 23 s (bands at 320 k-points) on 16 vCPUs (Intel Xeon), summing to 94 s.", "BoltzTraP2, band interpolation and Boltzmann transport (21 atoms, 4 bands, 664 irreducible k-points): 8 s on 4 vCPUs (AMD EPYC).", "Together these used 26 vCPU-minutes."]}}